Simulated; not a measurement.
{"material": "I4/mmm Y₂BiO₂(001) on P2₁/m HfSe₃(001)", "family": "metals on semiconductors and insulators", "design": {"substrate": "HfSe3", "film": "Y2BiO2", "fit": 1}, "method": "One abrupt interface between two stoichiometric slabs in vacuum, at 0 K, with the film strained to the substrate. Each crystal was relaxed beforehand in r²SCAN+rVV10 in VASP. The learned potential PET-MAD ranked its faces and endings, and with D3 chose the arrangement, and but for a ferromagnet set the film's thinning and inner displacements and each slab's far face, which DFT holds as they are. r²SCAN+rVV10 in our DFT code (PAW, 480 eV, dipole correction) relaxed up to 6 Å on each side of the interface, and the same atoms of each slab alone, for up to three pairs of endings. The values are those of the pair with the highest work of separation less what its two cuts cost in the potential. Band edges are those of the unstrained bulk crystals in HSE06, plus any spin–orbit shift from r²SCAN in VASP, lined up by the atoms' potentials in each slab's middle, and followed to the interface along any field there.", "check_against_measurements": {"summary": "The barriers were compared with published measurements on 249 pairs, whatever face was measured and with a pair's two barriers related by its measured gap, and were 0.45 eV off for electrons and 0.53 for holes (root mean square), with the largest misses on wide gaps. Their differences between two substrates under one metal beat predicting none, though for electrons only narrowly without the gaps of over 5 eV, but those between two metals on one substrate didn't: they were 0.44 eV off against 0.38, though 70% of those measured at 0.2 eV or more had the right sign. The works were compared with those of 62 pairs, mostly from liquid drops on ceramics or glass and then raised by 28% (the median by which the solid metals' calculated surface energies exceed their liquids' measured surface tensions), and were 0.76 J/m² too high on average, most of all on nitrides, SiC and diamond, and their differences were worse than predicting none (1.04 against 0.54 J/m²). The dipole is unchecked. Where two metals' barriers were calculated to differ by 0.65 eV or more, the measured difference was typically a third of that, so a ranking of metals is the calculation's, and may not hold in real contacts. The 25 electron barriers that were calculated at 0.6 eV or less, with 1.5 eV or more for holes, were 0.5 eV too low on average. About a fifth of the library was added after this comparison: most of its magnets, ordered alloys and semimetals, every crystal of over 24 atoms, and those with Pr, Nd or a noble gas. Eleven electron barriers with those metals, seven of them Cr's, were then 0.77 eV off, or 0.43 without Cr on BN, which was 2.2 eV too low. Three more were stopped unfinished.", "properties": {"electron barrier": {"bar": "missed, with an error in a change of substrate of 0.63 eV, against a bar of 0.40 and 1.31 for predicting no change", "least_change_taken_as_resolved": "0.65 eV"}, "hole barrier": {"bar": "missed, with an error in a change of substrate of 0.80 eV, against a bar of 0.40 and 1.71 for predicting no change", "least_change_taken_as_resolved": "0.8 eV"}}, "failed": {"a barrier's change between two metals on one substrate": "an error of 0.44 eV, against a bar of 0.40 and 0.38 for predicting no change", "work of separation": "an error in a change of 1.04 J/m², against a bar of 0.45 and 0.54 for predicting no change"}}, "warnings": ["Nothing tests whether the two crystals would react, or whether this interface could be grown. Other faces, endings or oxygen contents can give very different values."], "caution": "Some of these results are doubtful; see the notes after them.", "substrate": {"formula": "HfSe3", "space_group": "P2_1/m", "lattice_lengths_A": [5.377, 3.723, 9.495], "face": "(001)", "cells_in_the_ending": 1, "outer_planes_before_relaxing": "Se₂, Hf at 1.6 Å, Se at 2.6 Å", "hse06_gap_eV": 0.83, "spin_orbit_coupling_included": true, "bare_ionisation_energy_eV": 5.64, "bare_electron_affinity_eV": 4.81}, "film": {"formula": "Y2BiO2", "space_group": "I4/mmm", "lattice_lengths_A": [3.855, 3.855, 13.401], "face": "(001)", "cells_in_the_ending": 1, "outer_planes_before_relaxing": "Y, O₂ at 1.1 Å, Y at 2.2 Å", "bare_work_function_eV": 4.0}, "fit": "4 cells of Y₂BiO₂(001) on 3 of HfSe₃(001), with [1-10] along [100], in 60.1 Å² and 112 atoms; the film is strained by +2.4% and −1.4% in the plane and −0.2% along its normal", "values": {"electron_barrier_eV": -0.01, "hole_barrier_eV": 0.84, "work_of_separation_J_per_m2": 2.44, "shortest_distance_across_A": 2.86, "interface_dipole_eV": -0.8}, "standard_errors": {"electron_barrier_eV": 0.2, "hole_barrier_eV": 0.2}, "definitions": {"electron_barrier_eV": "The substrate's conduction edge less the Fermi level.", "hole_barrier_eV": "The Fermi level less the substrate's valence edge.", "work_of_separation_J_per_m2": "The energy to part the interface into two relaxed slabs, with the film still strained.", "shortest_distance_across_A": "The shortest distance between an atom of the substrate and one of the film.", "interface_dipole_eV": "How far joining raises the film's levels against the substrate's, from where a common vacuum level puts them.", "standard_errors": "Rough allowances for tied endings, a field in a slab or charge in r²SCAN's bands. They aren't statistical, and leave out the method's own error."}, "search": ["the learned potential PET-MAD, with D3's dispersion, relaxed 32 placings of 2 pairs of endings, and has a work of separation of 2.66 J/m² for this one", "HfSe₃ ends, before relaxing and in one cell of its face, in Se₂, Hf at 1.6 Å, Se at 2.6 Å", "Y₂BiO₂ ends, before relaxing and in one cell of its face, in Y, O₂ at 1.1 Å, Y at 2.2 Å"], "other_endings": [], "bonding": "shortest distance across 2.86 Å (Y–Se, the film's atom first); contacts within 1.17 times their covalent radii and 0.7 Å of both atoms' shortest: Y–Se 16.7 per nm² at 2.86–3.25 Å, Y–Hf 1.7 per nm² at 3.88 Å", "structure": {"cell_A": [[0.0, 5.377, 0.0], [-11.169, 0.0, 0.0], [0.0, 0.0, 51.84]], "symbols": "Se Se Hf Se Se Hf Se Se Se Se Hf Se Se Hf Se Se Se Se Hf Se Se Hf Se Se Se Se Hf Se Se Hf Se Se Se Se Hf Se Se Hf Se Se Se Se Hf Se Se Hf Se Se Se Se Hf Se Se Hf Se Se Se Se Hf Se Se Hf Se Se Se Se Hf Se Se Hf Se Se Bi Y O O Y Bi Y O O Y Bi Y O O Y Bi Y O O Y Bi Y O O Y Bi Y O O Y Bi Y O O Y Bi Y O O Y", "substrate_atoms": 72, "positions_from_the_learned_potential_A": [[-6.51, 5.16, 6.63], [-6.52, 2.14, 6.65], [-4.66, 0.96, 8.25], [-4.65, 3.65, 9.24], [-6.52, 0.96, 10.22], [-6.52, 3.65, 11.2], [-4.65, 2.45, 12.8], [-4.65, 4.82, 12.83], [-6.52, 1.01, 16.04], [-6.52, 3.38, 16.08], [-4.65, 2.18, 17.67], [-4.65, 4.88, 18.65], [-6.52, 2.18, 19.64], [-6.52, 4.88, 20.62], [-4.65, 3.68, 22.22], [-4.65, 0.67, 22.25], [-6.52, 2.24, 25.46], [-6.52, 4.61, 25.49], [-4.65, 3.42, 27.09], [-4.65, 0.73, 28.12], [-6.52, 3.42, 29.05], [-6.51, 0.73, 30.06], [-4.65, 4.75, 31.61], [-4.65, 2.08, 31.62], [-2.79, 5.16, 6.63], [-2.8, 2.14, 6.65], [-0.93, 0.96, 8.25], [-0.93, 3.65, 9.24], [-2.79, 0.96, 10.22], [-2.79, 3.65, 11.2], [-0.93, 2.45, 12.8], [-0.93, 4.82, 12.83], [-2.79, 1.01, 16.04], [-2.79, 3.38, 16.08], [-0.93, 2.18, 17.67], [-0.93, 4.88, 18.65], [-2.79, 2.18, 19.64], [-2.79, 4.88, 20.62], [-0.93, 3.68, 22.22], [-0.93, 0.67, 22.25], [-2.79, 2.24, 25.46], [-2.79, 4.61, 25.49], [-0.93, 3.42, 27.09], [-0.93, 0.73, 28.11], [-2.78, 3.42, 29.05], [-2.79, 0.73, 30.06], [-0.9, 4.77, 31.64], [-0.9, 2.05, 31.64], [-10.24, 5.16, 6.63], [-10.24, 2.14, 6.65], [-8.38, 0.96, 8.25], [-8.38, 3.65, 9.24], [-10.24, 0.96, 10.22], [-10.24, 3.65, 11.2], [-8.38, 2.45, 12.8], [-8.38, 4.82, 12.83], [-10.24, 1.01, 16.04], [-10.24, 3.38, 16.08], [-8.38, 2.18, 17.67], [-8.38, 4.88, 18.65], [-10.24, 2.18, 19.64], [-10.24, 4.88, 20.62], [-8.38, 3.68, 22.22], [-8.38, 0.67, 22.25], [-10.24, 2.24, 25.46], [-10.24, 4.61, 25.49], [-8.38, 3.42, 27.09], [-8.37, 0.73, 28.11], [-10.24, 3.41, 29.04], [-10.24, 0.73, 30.03], [-8.4, 4.78, 31.64], [-8.4, 2.05, 31.64], [-10.28, 3.4, 45.21], [-10.27, 0.7, 42.75], [-8.88, 2.05, 41.64], [-0.5, 2.05, 41.64], [-10.27, 3.39, 40.56], [-10.27, 0.71, 38.35], [-10.27, 3.39, 36.2], [-0.47, 2.05, 35.04], [-8.89, 2.04, 35.05], [-10.26, 0.71, 33.93], [-4.69, 3.4, 45.21], [-4.69, 0.7, 42.75], [-3.29, 2.05, 41.64], [-6.08, 2.05, 41.64], [-4.69, 3.39, 40.56], [-4.69, 0.71, 38.35], [-4.68, 3.4, 36.24], [-6.1, 2.06, 35.09], [-3.26, 2.06, 35.08], [-4.68, 0.71, 34.13], [-1.9, 0.71, 45.21], [-1.89, 3.39, 42.75], [-0.5, 4.74, 41.64], [-3.29, 4.74, 41.64], [-1.9, 0.71, 40.56], [-1.89, 3.39, 38.35], [-1.85, 0.71, 36.22], [-3.26, 4.73, 35.08], [-0.47, 4.74, 35.04], [-1.87, 3.4, 34.04], [-7.48, 0.71, 45.21], [-7.48, 3.39, 42.75], [-6.08, 4.74, 41.64], [-8.87, 4.74, 41.64], [-7.48, 0.71, 40.56], [-7.48, 3.39, 38.35], [-7.51, 0.71, 36.22], [-8.89, 4.74, 35.05], [-6.1, 4.74, 35.08], [-7.5, 3.4, 34.06]], "relaxed_positions_A": [[-6.51, 5.16, 6.63], [-6.52, 2.14, 6.65], [-4.66, 0.96, 8.25], [-4.65, 3.65, 9.24], [-6.52, 0.96, 10.22], [-6.52, 3.65, 11.2], [-4.65, 2.45, 12.8], [-4.65, 4.82, 12.83], [-6.52, 1.01, 16.04], [-6.52, 3.38, 16.08], [-4.65, 2.18, 17.67], [-4.65, 4.88, 18.65], [-6.52, 2.18, 19.64], [-6.52, 4.88, 20.62], [-4.65, 3.68, 22.22], [-4.65, 0.67, 22.25], [-6.52, 2.24, 25.46], [-6.52, 4.61, 25.49], [-4.65, 3.42, 27.09], [-4.65, 0.73, 28.12], [-6.52, 3.41, 29.05], [-6.52, 0.73, 30.1], [-4.65, 4.73, 31.58], [-4.65, 2.09, 31.59], [-2.79, 5.16, 6.63], [-2.8, 2.14, 6.65], [-0.93, 0.96, 8.25], [-0.93, 3.65, 9.24], [-2.79, 0.96, 10.22], [-2.79, 3.65, 11.2], [-0.93, 2.45, 12.8], [-0.93, 4.82, 12.83], [-2.79, 1.01, 16.04], [-2.79, 3.38, 16.08], [-0.93, 2.18, 17.67], [-0.93, 4.88, 18.65], [-2.79, 2.18, 19.64], [-2.79, 4.88, 20.62], [-0.93, 3.68, 22.22], [-0.93, 0.67, 22.25], [-2.79, 2.24, 25.46], [-2.79, 4.61, 25.49], [-0.93, 3.42, 27.09], [-0.94, 0.73, 28.1], [-2.79, 3.41, 29.05], [-2.79, 0.73, 30.1], [-0.9, 4.76, 31.6], [-0.9, 2.07, 31.6], [-10.24, 5.16, 6.63], [-10.24, 2.14, 6.65], [-8.38, 0.96, 8.25], [-8.38, 3.65, 9.24], [-10.24, 0.96, 10.22], [-10.24, 3.65, 11.2], [-8.38, 2.45, 12.8], [-8.38, 4.82, 12.83], [-10.24, 1.01, 16.04], [-10.24, 3.38, 16.08], [-8.38, 2.18, 17.67], [-8.38, 4.88, 18.65], [-10.24, 2.18, 19.64], [-10.24, 4.88, 20.62], [-8.38, 3.68, 22.22], [-8.38, 0.67, 22.25], [-10.24, 2.24, 25.46], [-10.24, 4.61, 25.49], [-8.38, 3.42, 27.09], [-8.36, 0.73, 28.1], [-10.24, 3.41, 29.02], [-10.24, 0.72, 30.03], [-8.41, 4.76, 31.6], [-8.41, 2.06, 31.6], [-10.27, 3.41, 45.2], [-10.27, 0.71, 42.74], [-8.87, 2.06, 41.63], [-0.49, 2.06, 41.63], [-10.27, 3.4, 40.55], [-10.27, 0.72, 38.34], [-10.27, 3.4, 36.18], [-0.47, 2.06, 35.01], [-8.89, 2.05, 35.02], [-10.26, 0.72, 33.91], [-4.69, 3.41, 45.2], [-4.68, 0.71, 42.74], [-3.29, 2.06, 41.63], [-6.08, 2.06, 41.63], [-4.68, 3.4, 40.55], [-4.68, 0.72, 38.34], [-4.68, 3.4, 36.21], [-6.1, 2.07, 35.05], [-3.26, 2.07, 35.05], [-4.68, 0.72, 34.1], [-1.89, 0.72, 45.2], [-1.89, 3.4, 42.74], [-0.49, 4.75, 41.63], [-3.29, 4.75, 41.63], [-1.89, 0.72, 40.55], [-1.89, 3.4, 38.34], [-1.85, 0.72, 36.19], [-3.26, 4.74, 35.05], [-0.47, 4.75, 35.01], [-1.87, 3.4, 34.02], [-7.48, 0.72, 45.2], [-7.47, 3.4, 42.74], [-6.08, 4.75, 41.63], [-8.87, 4.75, 41.63], [-7.48, 0.72, 40.55], [-7.47, 3.4, 38.34], [-7.51, 0.72, 36.2], [-8.89, 4.75, 35.02], [-6.1, 4.74, 35.05], [-7.49, 3.4, 34.03]], "largest_force_eV_per_A": 0.066}, "notes_on_the_results": {"known_limit": "Against measurements of liquid metals on crystals with a gap, this method's works of separation did worse than predicting no change. They are those of ideal, clean faces, and can be many times the measured ones, above all on diamond, SiC and nitrides. ", "warnings": ["The Fermi level has reached r²SCAN's own conduction band, whose carriers hold it back, so the barriers are less sure. The edges are read just behind the relaxed atoms.", "A negative barrier's size isn't reliable, since the edges were corrected after the charge had settled, and the k-mesh misses the band's extremum. It means that there is little or no barrier, and that the other is about the gap."]}, "run_times": ["structure search with the learned potential PET-MAD and D3 (112 atoms): 127 s on 16 vCPUs (AMD EPYC).", "r²SCAN+rVV10 potentials and edges of a bulk crystal in our DFT code (8 atoms): 6 s on 16 vCPUs (AMD EPYC).", "HSE06 band edges of a bulk crystal in our DFT code (8 atoms): 15 s on 16 vCPUs (AMD EPYC).", "r²SCAN+rVV10 relaxation of a slab in our DFT code, 3 runs (40 to 112 atoms): 25 to 617 s each on 16 vCPUs (AMD EPYC).", "r²SCAN+rVV10 single point of a slab in our DFT code, 3 runs (40 to 112 atoms): 35 to 428 s each on 16 vCPUs (AMD EPYC)."]}